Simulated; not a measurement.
{"formula": "Sc2Ta3C4", "space_group": "C2/m", "property": "Bader charges", "method": {"name": "r²SCAN, with Bader's analysis of the density", "program": "our DFT code", "known_error": "In our tests on over 100 crystals, our DFT code's and VASP's mean charges of an element differed by 0.01 e in the median, and by about 0.3 e at most, in perchlorates, where our DFT code's match a calculation with all the electrons."}, "notes": ["Sites are numbered by element in the order of the structure's list, and are given only where an element's atoms differ by 0.05 e or more.", "A Bader charge is not an oxidation state: in a salt it's usually smaller, and in an alloy it also counts how the atoms share the space.", "Our own script averages the atoms' charges, and gives any maximum of the density on a bond between two like atoms of a non-metal or metalloid to those atoms.", "Electrons between the atoms, as in an electride, count as an atom's unless the density has a maximum there.", "The values leave out spin–orbit coupling."], "values": {"mean_charges_e": {"Sc": 1.58, "Ta": 1.65, "C": -2.02}, "charges_of_unlike_sites_e": {"Ta1": 1.94, "Ta2": 1.5}, "mean_basin_volumes_Å3": {"Sc": 10.6, "Ta": 13.8, "C": 13.1}}, "structure": {"cell": {"a": 10.519, "b": 3.165, "c": 7.887, "beta": 118.78}, "sites": [["Sc", "4i", 0.3963, 0, 0.6061], ["Ta", "2a", 0, 0, 0], ["Ta", "4i", 0.2105, 0, 0.8159], ["C", "4i", 0.2025, 0, 0.2928], ["C", "4i", 0.396, 0, 0.0951]], "relaxed_in": "r²SCAN", "starting_structure": "a guess, made by putting other elements into another crystal's structure, and relaxing or resizing it with learned potentials"}, "ground_state": {"method": "r²SCAN", "program": "our DFT code", "energy_above_hull_meV_per_atom": 0, "magnetic_order": "none"}, "run_times": {"this_property": ["Our DFT code, r²SCAN single point with Bader charges (9 atoms, 735 k-points): 13 s on 16 vCPUs (AMD EPYC)."]}}